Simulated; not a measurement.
{"material": "Pnma YF₃(010) on F-43m AlSb(110)", "family": "junctions of semiconductors and insulators", "design": {"substrate": "AlSb", "film": "YF3", "fit": 1}, "method": "One abrupt interface between two stoichiometric slabs in vacuum, at 0 K, with the film strained to the substrate. Indices are on the axes of each space group's standard setting. Each crystal was relaxed beforehand in r²SCAN+rVV10 in VASP. The learned potential PET-MAD ranked its faces and endings, and with D3 chose the arrangement, and but for magnetic metals and some other magnets set the film's thinning and inner displacements and each slab's far face, which DFT holds as they are. r²SCAN+rVV10 in our DFT code (PAW, 480 eV, dipole correction) relaxed up to 6 Å on each side of the interface, and the same atoms of each slab alone, for up to three pairs of endings. The values are those of the pair with the highest work of separation less the cost of its two cuts, which is the potential's less what the bare slabs gain in DFT. Band edges are those of the unstrained bulk crystals in HSE06, plus any spin–orbit shift from r²SCAN in VASP, lined up by the atoms' potentials in each slab's middle, and followed to the interface along any field there.", "check_against_measurements": {"summary": "The valence offsets were compared with published measurements on 103 pairs, whatever face was measured, and the conduction offsets on 40, many of them derived from measured gaps. They were 0.91 and 0.93 eV off (root mean square). Half of the valence offsets were within 0.38 eV, but 19 missed by over 1 eV, and the worst by 3.9 eV. Sorted afterwards, those with a face that is said to be made neutral by a partly filled plane, or with a warning of a field, did no better than predicting no change, and those with a gap of over 6 eV were about 1.2 eV off. The work and the dipole are unchecked. About a fifth of the library was added after this comparison: most of its magnets, ordered alloys and semimetals, every crystal of over 24 atoms, and those with Pr, Nd or a noble gas.", "properties": {"valence offset": {"bar": "missed, with a mean error in a change of 0.92 eV, against a bar of 0.35 and 1.76 for predicting no change", "least_change_taken_as_resolved": "0.95 eV"}, "conduction offset": {"bar": "missed, with a mean error in a change of 0.70 eV, against a bar of 0.35 and 1.42 for predicting no change", "least_change_taken_as_resolved": "0.95 eV"}}}, "known_limit": "Our DFT code often warns that a k-mesh, which is shifted off Γ, lacks the crystal's symmetry. For 107 bulk crystals with that warning, the HSE06 gaps were within 0.1 eV of VASP's. Its effect on the slabs is untested.", "warnings": ["Nothing tests how far the two crystals would react in time, or whether this interface could be grown. Other faces, endings or oxygen contents can give very different values."], "caution": "Some of these results are doubtful; see the notes after them.", "substrate": {"formula": "AlSb", "space_group": "F-43m", "lattice_lengths_A": [6.165, 6.165, 6.165], "face": "(110)", "cells_in_the_ending": 1, "outer_planes_before_relaxing": "AlSb, AlSb at 2.2 Å", "on_the_relaxed_bare_face": "each element's outermost atom lies at a depth of 0.0 Å for Sb and 0.8 Å for Al", "hse06_gap_eV": 1.55, "r2scan_rvv10_gap_without_spin_orbit_coupling_eV": 1.45, "spin_orbit_coupling_included": true, "bare_ionisation_energy_eV": 5.07, "bare_electron_affinity_eV": 3.52}, "film": {"formula": "YF3", "space_group": "Pnma", "lattice_lengths_A": [6.37, 6.835, 4.34], "face": "(010)", "cells_in_the_ending": 1, "outer_planes_before_relaxing": "F₂, Y₂F₂ at 1.3 Å, F₂ at 2.6 Å", "on_the_relaxed_bare_face": "each element's outermost atom lies at a depth of 0.0 Å for F and 1.3 Å for Y", "note": "The lattice lengths are the unstrained crystal's, and the bare levels the strained film's.", "hse06_gap_eV": 10.31, "r2scan_rvv10_gap_without_spin_orbit_coupling_eV": 8.72, "spin_orbit_coupling_included": true, "bare_ionisation_energy_eV": 10.9, "bare_electron_affinity_eV": 0.59}, "fit": "1 cell of YF₃(010) on 1 of AlSb(110), with [001] along [1-10], in 26.9 Å² and 70 atoms; the film is strained by +0.5% and −3.2% in the plane and +1.4% along its normal", "values": {"valence_offset_eV": -7.15, "conduction_offset_eV": 1.61, "work_of_separation_J_per_m2": 0.47, "shortest_distance_across_A": 1.79, "interface_dipole_eV": -1.32, "alignment": "straddling (type I), with the lower conduction edge in AlSb and the higher valence edge in AlSb"}, "standard_errors": {}, "definitions": {"valence_offset_eV": "The film's valence edge less the substrate's.", "conduction_offset_eV": "The film's conduction edge less the substrate's.", "work_of_separation_J_per_m2": "The energy to part the interface into two relaxed slabs, with the film still strained.", "shortest_distance_across_A": "The shortest distance between an atom of the substrate and one of the film.", "interface_dipole_eV": "How far joining raises the film's levels against the substrate's, from where a common vacuum level puts them."}, "search": ["the learned potential PET-MAD, with D3's dispersion, relaxed 32 placings, and has a work of separation of 0.56 J/m² for this one", "AlSb ends, before relaxing and in one cell of its face, in AlSb, AlSb at 2.2 Å", "YF₃ ends, before relaxing and in one cell of its face, in F₂, Y₂F₂ at 1.3 Å, F₂ at 2.6 Å"], "other_endings": [], "bonding": "shortest distance across 1.79 Å (F–Al, the film's atom first); contacts within 1.17 times their covalent radii and 0.7 Å of both atoms' shortest: F–Al 3.7 per nm² at 1.79 Å, Y–Sb 3.7 per nm² at 3.18 Å", "structure": {"cell_A": [[4.359, 0.0, 0.0], [0.0, 6.165, 0.0], [0.0, 0.0, 57.6]], "symbols": "Al Sb Al Sb Al Sb Al Sb Al Sb Al Sb Al Sb Al Sb Al Sb Al Sb Al Sb F F Y Y F F F F F F Y Y F F F F F F Y Y F F F F F F Y Y F F F F F F Y Y F F F F F F Y Y F F F F", "substrate_atoms": 22, "positions_from_the_learned_potential_A": [[4.35, 0.49, 7.61], [2.18, 1.73, 6.8], [2.18, 3.06, 9.13], [0.0, 4.61, 9.26], [4.36, 0.02, 11.42], [2.18, 1.57, 11.38], [2.18, 3.08, 13.58], [0.0, 4.62, 13.58], [0.0, 0.0, 15.76], [2.18, 1.54, 15.76], [2.18, 3.08, 17.94], [0.0, 4.62, 17.94], [0.0, 0.0, 20.12], [2.18, 1.54, 20.12], [2.18, 3.08, 22.3], [0.0, 4.62, 22.3], [4.35, 0.02, 24.47], [2.18, 1.56, 24.49], [2.18, 3.08, 26.74], [0.0, 4.61, 26.59], [4.33, 0.18, 28.59], [2.16, 1.62, 28.92], [0.87, 5.18, 50.8], [1.85, 2.1, 50.8], [2.13, 0.33, 49.52], [0.59, 3.41, 49.51], [2.9, 4.33, 49.57], [4.18, 1.24, 49.57], [1.88, 2.15, 48.18], [0.84, 5.23, 48.18], [3.0, 0.09, 47.34], [4.08, 3.17, 47.34], [2.71, 1.92, 46.03], [0.02, 5.0, 46.03], [2.07, 4.08, 46.02], [0.65, 1.0, 46.02], [4.1, 3.17, 44.73], [2.99, 0.08, 44.73], [0.8, 5.23, 43.86], [1.92, 2.15, 43.85], [2.2, 0.3, 42.56], [0.52, 3.39, 42.56], [2.83, 4.31, 42.56], [4.25, 1.23, 42.56], [1.92, 2.14, 41.26], [0.81, 5.23, 41.26], [2.99, 0.08, 40.39], [4.1, 3.17, 40.39], [2.71, 1.92, 39.09], [0.02, 5.01, 39.09], [2.07, 4.08, 39.09], [0.65, 1.0, 39.09], [4.1, 3.17, 37.8], [2.99, 0.08, 37.8], [0.8, 5.23, 36.93], [1.92, 2.15, 36.93], [2.2, 0.31, 35.64], [0.51, 3.37, 35.68], [2.83, 4.32, 35.62], [4.25, 1.2, 35.61], [1.86, 2.13, 34.29], [0.84, 5.2, 34.33], [3.0, 0.13, 33.29], [4.02, 3.13, 33.56], [2.64, 2.0, 32.1], [0.07, 4.9, 32.23], [2.19, 4.21, 32.01], [0.72, 0.83, 32.02], [4.34, 3.02, 31.13], [4.21, 5.4, 30.09]], "relaxed_positions_A": [[4.35, 0.49, 7.61], [2.18, 1.73, 6.8], [2.18, 3.06, 9.13], [0.0, 4.61, 9.26], [4.36, 0.02, 11.42], [2.18, 1.57, 11.38], [2.18, 3.08, 13.58], [0.0, 4.62, 13.58], [0.0, 0.0, 15.76], [2.18, 1.54, 15.76], [2.18, 3.08, 17.94], [0.0, 4.62, 17.94], [0.0, 0.0, 20.12], [2.18, 1.54, 20.12], [2.18, 3.08, 22.3], [0.0, 4.62, 22.3], [4.36, 0.01, 24.46], [2.18, 1.55, 24.5], [2.18, 3.09, 26.69], [0.0, 4.61, 26.61], [4.31, 0.18, 28.6], [2.14, 1.64, 28.92], [0.88, 5.18, 50.78], [1.87, 2.1, 50.78], [2.14, 0.33, 49.5], [0.6, 3.42, 49.5], [2.91, 4.33, 49.55], [4.19, 1.25, 49.55], [1.89, 2.15, 48.16], [0.85, 5.23, 48.16], [3.01, 0.1, 47.32], [4.1, 3.18, 47.32], [2.72, 1.92, 46.01], [0.03, 5.01, 46.01], [2.08, 4.08, 46.0], [0.67, 1.0, 46.0], [4.11, 3.17, 44.71], [3.0, 0.09, 44.71], [0.82, 5.23, 43.84], [1.93, 2.15, 43.84], [2.21, 0.31, 42.54], [0.54, 3.39, 42.54], [2.84, 4.32, 42.54], [4.26, 1.23, 42.54], [1.93, 2.15, 41.24], [0.82, 5.23, 41.24], [3.0, 0.09, 40.37], [4.11, 3.17, 40.37], [2.72, 1.93, 39.08], [0.03, 5.01, 39.08], [2.08, 4.08, 39.08], [0.67, 1.0, 39.08], [4.11, 3.17, 37.78], [3.0, 0.09, 37.78], [0.82, 5.23, 36.91], [1.93, 2.15, 36.91], [2.21, 0.32, 35.59], [0.53, 3.39, 35.64], [2.85, 4.34, 35.62], [4.25, 1.21, 35.62], [1.86, 2.14, 34.28], [0.84, 5.21, 34.32], [3.01, 0.14, 33.31], [4.01, 3.14, 33.56], [2.64, 2.0, 32.05], [0.07, 4.9, 32.21], [2.19, 4.2, 32.04], [0.75, 0.81, 32.06], [4.37, 3.0, 31.15], [4.17, 5.4, 30.11]], "largest_force_eV_per_A": 0.06}, "notes_on_the_results": {"warnings": ["The joined cell has rearranged, moving an atom of F in YF₃ by 1.6 Å, and another search could end elsewhere.", "The crystals have begun to react or mix, and the values include that. These atoms have lost at least half of their shortest bonds to their own crystal, and are bonded to the other: 1 F of YF₃ (from Y to Al)."]}, "run_times": ["structure search with the learned potential PET-MAD and D3 (70 atoms): 212 s on 16 vCPUs (Intel Xeon).", "r²SCAN+rVV10 potentials and edges of a bulk crystal in our DFT code, 2 runs (2 to 16 atoms): 5 to 8 s each on 16 vCPUs (AMD EPYC).", "HSE06 band edges of a bulk crystal in our DFT code, 2 runs (2 to 16 atoms): 9 to 15 s each on 16 vCPUs (AMD EPYC, Intel Xeon).", "r²SCAN+rVV10 relaxation of a slab in our DFT code, 3 runs (22 to 70 atoms): 28 to 247 s each on 16 vCPUs (AMD EPYC, Intel Xeon).", "r²SCAN+rVV10 single point of a slab in our DFT code, 3 runs (22 to 70 atoms): 13 to 80 s each on 16 vCPUs (AMD EPYC, Intel Xeon)."]}